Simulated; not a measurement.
{"formula": "La2Pd3Ge3", "space_group": "Pmmn", "property": "Bader charges", "method": {"name": "r²SCAN, with Bader's analysis of the density", "program": "our DFT code", "known_error": "In our tests on over 100 crystals, our DFT code's and VASP's mean charges of an element differed by 0.01 e in the median, and by about 0.3 e at most, in perchlorates, where our DFT code's match a calculation with all the electrons."}, "notes": ["Sites are numbered by element in the order of the structure's list, and are given only where an element's atoms differ by 0.05 e or more.", "A Bader charge is not an oxidation state: in a salt it's usually smaller, and in an alloy it also counts how the atoms share the space.", "Our own script averages the atoms' charges, and gives any maximum of the density on a bond between two like atoms of a non-metal or metalloid to those atoms.", "Electrons between the atoms, as in an electride, count as an atom's unless the density has a maximum there."], "values": {"mean_charges_e": {"La": 1.6, "Pd": -0.71, "Ge": -0.36}, "charges_of_unlike_sites_e": {"Pd1": -0.59, "Pd2": -0.93, "Pd3": -0.62, "Ge1": -0.11, "Ge2": -0.2, "Ge3": -0.77}, "mean_basin_volumes_Å3": {"La": 22.1, "Pd": 20.9, "Ge": 19.8}}, "structure": {"origin_choice": 2, "cell": {"a": 4.296, "b": 4.362, "c": 17.756}, "sites": [["La", "2a", 0.25, 0.25, 0.1459], ["La", "2b", 0.25, 0.75, 0.3545], ["Pd", "2a", 0.25, 0.25, 0.5029], ["Pd", "2a", 0.25, 0.25, 0.7854], ["Pd", "2b", 0.25, 0.75, 1.0016], ["Ge", "2a", 0.25, 0.25, 0.9257], ["Ge", "2b", 0.25, 0.75, 0.574], ["Ge", "2b", 0.25, 0.75, 0.7161]], "relaxed_in": "r²SCAN", "starting_structure": "a guess, made by putting other elements into another crystal's structure, and relaxing or resizing it with learned potentials"}, "ground_state": {"method": "r²SCAN", "program": "our DFT code", "energy_above_hull_meV_per_atom": 0, "magnetic_order": "none"}, "run_times": {"this_property": ["Our DFT code, r²SCAN single point with Bader charges (16 atoms, 256 k-points): 23 s on 16 vCPUs (AMD EPYC)."]}}